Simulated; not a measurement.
{"material": "Fm-3m MgO(100) on I-43d Bi₄Ge₃O₁₂(110)", "family": "junctions of semiconductors and insulators", "design": {"substrate": "Bi4Ge3O12", "film": "MgO", "fit": 1}, "method": "One abrupt interface between two stoichiometric slabs in vacuum, at 0 K, with the film strained to the substrate. Indices are on the axes of each space group's standard setting. Each crystal was relaxed beforehand in r²SCAN+rVV10 in VASP. The learned potential PET-MAD ranked its faces and endings, and with D3 chose the arrangement, and but for magnetic metals and some other magnets set the film's thinning and inner displacements and each slab's far face, which DFT holds as they are. r²SCAN+rVV10 in our DFT code (PAW, 480 eV, dipole correction) relaxed up to 6 Å on each side of the interface, and the same atoms of each slab alone, for up to three pairs of endings. The values are those of the pair with the highest work of separation less the cost of its two cuts, which is the potential's less what the bare slabs gain in DFT. Band edges are those of the unstrained bulk crystals in HSE06, plus any spin–orbit shift from r²SCAN in VASP, lined up by the atoms' potentials in each slab's middle, and followed to the interface along any field there.", "check_against_measurements": {"summary": "The valence offsets were compared with published measurements on 103 pairs, whatever face was measured, and the conduction offsets on 40, many of them derived from measured gaps. They were 0.91 and 0.93 eV off (root mean square). Half of the valence offsets were within 0.38 eV, but 19 missed by over 1 eV, and the worst by 3.9 eV. Sorted afterwards, those with a face that is said to be made neutral by a partly filled plane, or with a warning of a field, did no better than predicting no change, and those with a gap of over 6 eV were about 1.2 eV off. The work and the dipole are unchecked. About a fifth of the library was added after this comparison: most of its magnets, ordered alloys and semimetals, every crystal of over 24 atoms, and those with Pr, Nd or a noble gas.", "properties": {"valence offset": {"bar": "missed, with a mean error in a change of 0.92 eV, against a bar of 0.35 and 1.76 for predicting no change", "least_change_taken_as_resolved": "0.95 eV"}, "conduction offset": {"bar": "missed, with a mean error in a change of 0.70 eV, against a bar of 0.35 and 1.42 for predicting no change", "least_change_taken_as_resolved": "0.95 eV"}}}, "warnings": ["Only those faces of Bi₄Ge₃O₁₂ that have small cells were tried, so it may have one of lower energy.", "Nothing tests how far the two crystals would react in time, or whether this interface could be grown. Other faces, endings or oxygen contents can give very different values."], "caution": "Some of these results are doubtful; see the notes after them.", "substrate": {"formula": "Bi4Ge3O12", "space_group": "I-43d", "lattice_lengths_A": [10.468, 10.468, 10.468], "face": "(110)", "cells_in_the_ending": 1, "outer_planes_before_relaxing": "Bi, O₂ at 0.5 Å, GeO₂ at 1.1 Å, BiO at 1.3 Å (the cut goes through a plane of Bi₂, and leaves it partly filled, with Bi)", "on_the_relaxed_bare_face": "each element's outermost atom lies at a depth of 0.0 Å for O, 0.1 Å for Bi and 1.4 Å for Ge", "r2scan_rvv10_gap_without_spin_orbit_coupling_eV": 4.15, "spin_orbit_coupling_included": true, "bare_ionisation_energy_eV": 7.27}, "film": {"formula": "MgO", "space_group": "Fm-3m", "lattice_lengths_A": [4.185, 4.185, 4.185], "face": "(100)", "cells_in_the_ending": 1, "outer_planes_before_relaxing": "MgO, MgO at 2.1 Å", "on_the_relaxed_bare_face": "each element's outermost atom lies at a depth of 0.0 Å for O and 0.0 Å for Mg", "note": "The lattice lengths are the unstrained crystal's, and the bare levels the strained film's.", "r2scan_rvv10_gap_without_spin_orbit_coupling_eV": 5.78, "spin_orbit_coupling_included": false, "bare_ionisation_energy_eV": 6.27}, "fit": "9 cells of MgO(100) on 1 of Bi₄Ge₃O₁₂(110), with [011] along [1-1-1], in 77.5 Å² and 257 atoms; the film is strained by +2.1% and −3.7% in the plane and +0.5% along its normal", "values": {"valence_offset_eV": -0.23, "work_of_separation_J_per_m2": 0.92, "shortest_distance_across_A": 1.85, "interface_dipole_eV": -1.23, "alignment": "straddling (type I), with the lower conduction edge in Bi₄Ge₃O₁₂ and the higher valence edge in Bi₄Ge₃O₁₂"}, "standard_errors": {}, "definitions": {"valence_offset_eV": "The film's valence edge less the substrate's.", "work_of_separation_J_per_m2": "The energy to part the interface into two relaxed slabs, with the film still strained.", "shortest_distance_across_A": "The shortest distance between an atom of the substrate and one of the film.", "interface_dipole_eV": "How far joining raises the film's levels against the substrate's, from where a common vacuum level puts them."}, "search": ["the learned potential PET-MAD, with D3's dispersion, relaxed 32 placings of 2 pairs of endings, and has a work of separation of 1.06 J/m² for this one", "Bi₄Ge₃O₁₂ ends, before relaxing and in one cell of its face, in Bi, O₂ at 0.5 Å, GeO₂ at 1.1 Å, BiO at 1.3 Å (the cut goes through a plane of Bi₂, and leaves it partly filled, with Bi)", "MgO ends, before relaxing and in one cell of its face, in MgO, MgO at 2.1 Å"], "bonding": "shortest distance across 1.85 Å (O–Ge, the film's atom first); contacts within 1.17 times their covalent radii and 0.7 Å of both atoms' shortest: O–Ge 1.3 per nm² at 1.85 Å, Mg–O 5.2 per nm² at 2.03–2.21 Å, O–Bi 1.3 per nm² at 2.45 Å, Mg–Bi 1.3 per nm² at 2.86 Å", "structure": {"cell_A": [[9.066, 0.0, 0.0], [-3.022, 8.547, 0.0], [0.0, 0.0, 50.4]], "symbols": "Bi O O Ge O O Bi O O Ge O O Bi O O Ge O O Bi Bi O O Ge O O Bi O O Ge O O Bi O O Ge O O Bi Bi O O Ge O O Bi O O Ge O O Bi O O Ge O O Bi Bi O O Ge O O Bi O O Ge O O Bi O O Ge O O Bi Bi O O Ge O O Bi O O Ge O O Bi O O Ge O O Bi Mg O Mg O Mg O Mg O Mg O Mg O Mg O Mg O Mg O Mg O Mg O Mg O Mg O Mg O Mg O Mg O Mg O Mg O Mg O Mg O Mg O Mg O Mg O Mg O Mg O Mg O Mg O Mg O Mg O Mg O Mg O Mg O Mg O Mg O Mg O Mg O Mg O Mg O Mg O Mg O Mg O Mg O Mg O Mg O Mg O Mg O Mg O Mg O Mg O Mg O Mg O Mg O Mg O Mg O Mg O Mg O Mg O Mg O Mg O Mg O Mg O Mg O Mg O Mg O Mg O Mg O Mg O Mg O Mg O Mg O Mg O Mg O Mg O Mg O Mg O Mg O Mg O Mg O Mg O Mg O Mg O", "substrate_atoms": 95, "positions_from_the_learned_potential_A": [[5.07, 5.19, 7.06], [3.77, 3.57, 7.26], [-1.29, 8.08, 7.04], [-0.75, 3.34, 7.99], [-0.35, 1.88, 7.28], [6.66, 3.8, 8.02], [0.61, 7.35, 7.67], [4.49, 0.72, 7.94], [3.97, 7.1, 7.55], [3.78, 2.24, 8.4], [0.28, 4.64, 8.39], [2.1, 2.04, 8.9], [0.72, 0.43, 8.59], [4.86, 5.43, 9.18], [2.05, 6.43, 9.54], [3.72, 6.84, 9.27], [-0.5, 7.62, 9.52], [4.61, 2.66, 9.92], [6.15, 4.17, 10.44], [1.54, 4.26, 10.18], [-0.16, 2.74, 10.43], [4.17, 7.86, 10.62], [-0.71, 6.9, 11.1], [6.66, 6.5, 11.29], [0.08, 5.37, 11.38], [5.02, 0.71, 11.37], [6.56, 2.21, 11.77], [4.6, 4.8, 11.81], [-0.76, 2.14, 11.99], [-0.09, 8.08, 12.23], [-0.09, 0.56, 12.39], [5.04, 7.13, 12.6], [2.07, 4.04, 12.63], [3.97, 2.0, 12.8], [3.78, 3.74, 12.92], [2.93, 8.45, 13.2], [-0.56, 3.11, 13.44], [0.51, 4.98, 13.84], [2.02, 0.7, 13.84], [-2.07, 7.38, 14.24], [4.44, 4.18, 14.48], [2.27, 8.01, 14.77], [2.46, 6.27, 14.88], [0.56, 8.31, 15.05], [6.55, 2.85, 15.08], [-1.61, 4.83, 15.29], [1.42, 3.81, 15.45], [-2.27, 6.41, 15.69], [6.14, 0.47, 15.93], [5.09, 6.51, 16.09], [3.53, 4.99, 16.3], [1.6, 1.16, 16.33], [8.11, 2.28, 16.5], [0.76, 2.67, 16.62], [5.48, 3.44, 16.9], [-1.42, 6.92, 17.14], [3.01, 0.0, 17.54], [7.55, 0.0, 17.54], [3.12, 6.92, 17.94], [0.95, 3.44, 18.18], [5.29, 2.67, 18.47], [3.58, 2.28, 18.58], [6.14, 1.16, 18.75], [-1.0, 4.99, 18.78], [0.56, 6.51, 18.99], [1.6, 0.47, 19.15], [2.25, 6.43, 19.39], [5.91, 3.85, 19.58], [2.93, 4.82, 19.69], [2.0, 2.81, 19.97], [5.11, 8.18, 20.13], [-2.06, 6.27, 20.18], [-2.22, 7.99, 20.31], [0.05, 4.4, 20.71], [2.55, 7.28, 20.9], [6.62, 0.62, 21.3], [4.81, 5.06, 21.01], [3.84, 3.2, 21.7], [-1.49, 8.47, 21.85], [-0.74, 3.63, 22.05], [-0.44, 1.93, 21.85], [6.55, 3.96, 22.09], [0.46, 7.3, 22.79], [4.33, 0.68, 22.59], [4.54, 8.16, 23.25], [3.93, 2.29, 23.2], [-0.51, 4.14, 23.73], [2.42, 2.28, 24.09], [0.72, 0.82, 23.65], [4.27, 5.34, 23.44], [2.05, 7.13, 24.34], [3.75, 6.85, 24.11], [-0.87, 7.84, 24.34], [5.29, 2.7, 24.29], [6.38, 4.56, 24.12], [-0.74, 8.08, 43.35], [0.78, 6.65, 43.36], [0.78, 6.65, 41.25], [-0.74, 8.08, 41.23], [2.29, 5.23, 39.15], [0.78, 6.66, 39.14], [0.78, 6.66, 37.05], [-0.74, 5.23, 37.05], [-0.74, 8.08, 34.94], [0.78, 6.66, 34.94], [0.78, 6.66, 32.84], [2.29, 8.08, 32.84], [-0.73, 8.09, 30.72], [0.78, 6.66, 30.76], [0.78, 6.68, 28.63], [-0.74, 8.09, 28.66], [-0.72, 8.04, 26.34], [0.77, 6.62, 26.64], [-0.74, 5.23, 43.35], [0.78, 3.81, 43.36], [0.78, 3.81, 41.25], [-0.74, 5.23, 41.23], [2.29, 2.38, 39.15], [0.78, 3.81, 39.14], [0.78, 3.81, 37.05], [-0.74, 2.38, 37.05], [-0.74, 5.23, 34.94], [0.78, 3.81, 34.94], [0.78, 3.81, 32.84], [2.29, 5.23, 32.84], [-0.73, 5.23, 30.73], [0.78, 3.81, 30.75], [0.8, 3.79, 28.61], [-0.74, 5.21, 28.68], [-0.69, 5.25, 26.59], [0.76, 3.79, 26.56], [-0.74, 2.38, 43.35], [0.78, 0.96, 43.36], [0.78, 0.96, 41.25], [-0.74, 2.38, 41.23], [-0.74, 8.08, 39.15], [0.78, 0.96, 39.14], [0.78, 0.96, 37.05], [5.31, 8.08, 37.05], [-0.74, 2.38, 34.94], [0.78, 0.96, 34.94], [0.78, 0.96, 32.84], [2.29, 2.38, 32.84], [-0.74, 2.38, 30.71], [0.77, 0.96, 30.75], [0.82, 0.97, 28.58], [-0.74, 2.37, 28.63], [-0.73, 2.4, 26.54], [0.76, 0.96, 26.45], [2.29, 8.08, 43.35], [3.8, 6.65, 43.36], [3.8, 6.65, 41.25], [2.29, 8.08, 41.23], [5.31, 5.23, 39.15], [3.8, 6.66, 39.14], [3.8, 6.66, 37.05], [2.29, 5.23, 37.05], [2.29, 8.08, 34.94], [3.8, 6.66, 34.94], [3.8, 6.66, 32.84], [5.31, 8.08, 32.84], [2.27, 8.1, 30.73], [3.8, 6.66, 30.78], [3.77, 6.67, 28.77], [2.31, 8.07, 28.63], [2.16, 8.1, 26.27], [4.01, 6.71, 25.95], [2.29, 5.23, 43.35], [3.8, 3.81, 43.36], [3.8, 3.81, 41.25], [2.29, 5.23, 41.23], [5.31, 2.38, 39.15], [3.8, 3.81, 39.14], [3.8, 3.81, 37.05], [2.29, 2.38, 37.05], [2.29, 5.23, 34.94], [3.8, 3.81, 34.94], [3.8, 3.81, 32.84], [5.31, 5.23, 32.84], [2.28, 5.22, 30.74], [3.8, 3.81, 30.76], [3.77, 3.78, 28.6], [2.32, 5.26, 28.64], [2.19, 5.19, 26.47], [3.78, 3.91, 26.56], [2.29, 2.38, 43.35], [3.8, 0.96, 43.36], [3.8, 0.96, 41.25], [2.29, 2.38, 41.23], [2.29, 8.08, 39.15], [3.8, 0.96, 39.14], [3.8, 0.96, 37.05], [-0.74, 8.08, 37.05], [2.29, 2.38, 34.94], [3.8, 0.96, 34.94], [3.8, 0.96, 32.84], [5.31, 2.38, 32.84], [2.29, 2.38, 30.72], [3.8, 0.96, 30.75], [3.79, 0.96, 28.55], [2.28, 2.38, 28.67], [2.32, 2.4, 26.22], [3.79, 0.97, 26.51], [5.31, 8.08, 43.35], [-2.25, 6.65, 43.36], [-2.25, 6.65, 41.25], [5.31, 8.08, 41.23], [-0.74, 5.23, 39.15], [-2.25, 6.66, 39.14], [-2.25, 6.66, 37.05], [5.31, 5.23, 37.05], [5.31, 8.08, 34.94], [-2.25, 6.66, 34.94], [-2.25, 6.66, 32.84], [-0.74, 8.08, 32.84], [5.31, 8.1, 30.73], [-2.25, 6.66, 30.76], [-2.22, 6.67, 28.64], [5.28, 8.06, 28.62], [5.36, 8.12, 26.56], [-2.26, 6.62, 26.61], [5.31, 5.23, 43.35], [6.82, 3.81, 43.36], [6.82, 3.81, 41.25], [5.31, 5.23, 41.23], [-0.74, 2.38, 39.15], [6.82, 3.81, 39.14], [6.82, 3.81, 37.05], [5.31, 2.38, 37.05], [5.31, 5.23, 34.94], [6.82, 3.81, 34.94], [6.82, 3.81, 32.84], [-0.74, 5.23, 32.84], [5.31, 5.23, 30.74], [6.82, 3.81, 30.75], [6.81, 3.79, 28.64], [5.28, 5.26, 28.67], [5.3, 5.25, 26.68], [6.83, 3.82, 26.51], [5.31, 2.38, 43.35], [6.82, 0.96, 43.36], [6.82, 0.96, 41.25], [5.31, 2.38, 41.23], [5.31, 8.08, 39.15], [6.82, 0.96, 39.14], [6.82, 0.96, 37.05], [2.29, 8.08, 37.05], [5.31, 2.38, 34.94], [6.82, 0.96, 34.94], [6.82, 0.96, 32.84], [-0.74, 2.38, 32.84], [5.3, 2.38, 30.71], [6.82, 0.96, 30.75], [6.78, 0.96, 28.57], [5.31, 2.39, 28.63], [5.28, 2.36, 26.35], [6.83, 0.94, 26.5]], "relaxed_positions_A": [[5.07, 5.19, 7.06], [3.77, 3.57, 7.26], [-1.29, 8.08, 7.04], [-0.75, 3.34, 7.99], [-0.35, 1.88, 7.28], [6.66, 3.8, 8.02], [0.61, 7.35, 7.67], [4.49, 0.72, 7.94], [3.97, 7.1, 7.55], [3.78, 2.24, 8.4], [0.28, 4.64, 8.39], [2.1, 2.04, 8.9], [0.72, 0.43, 8.59], [4.86, 5.43, 9.18], [2.05, 6.43, 9.54], [3.72, 6.84, 9.27], [-0.5, 7.62, 9.52], [4.61, 2.66, 9.92], [6.15, 4.17, 10.44], [1.54, 4.26, 10.18], [-0.16, 2.74, 10.43], [4.17, 7.86, 10.62], [-0.71, 6.9, 11.1], [6.66, 6.5, 11.29], [0.08, 5.37, 11.38], [5.02, 0.71, 11.37], [6.56, 2.21, 11.77], [4.6, 4.8, 11.81], [-0.76, 2.14, 11.99], [-0.09, 8.08, 12.23], [-0.09, 0.56, 12.39], [5.04, 7.13, 12.6], [2.07, 4.04, 12.63], [3.97, 2.0, 12.8], [3.78, 3.74, 12.92], [2.93, 8.45, 13.2], [-0.56, 3.11, 13.44], [0.51, 4.98, 13.84], [2.02, 0.7, 13.84], [-2.07, 7.38, 14.24], [4.44, 4.18, 14.48], [2.27, 8.01, 14.77], [2.46, 6.27, 14.88], [0.56, 8.31, 15.05], [6.55, 2.85, 15.08], [-1.61, 4.83, 15.29], [1.42, 3.81, 15.45], [-2.27, 6.41, 15.69], [6.14, 0.47, 15.93], [5.09, 6.51, 16.09], [3.53, 4.99, 16.3], [1.6, 1.16, 16.33], [8.11, 2.28, 16.5], [0.76, 2.67, 16.62], [5.48, 3.44, 16.9], [-1.42, 6.92, 17.14], [3.01, 0.0, 17.54], [7.55, 0.0, 17.54], [3.12, 6.92, 17.94], [0.95, 3.44, 18.18], [5.29, 2.67, 18.47], [3.58, 2.28, 18.58], [6.14, 1.16, 18.75], [-1.0, 4.99, 18.78], [0.56, 6.51, 18.99], [1.6, 0.47, 19.15], [2.25, 6.42, 19.4], [5.91, 3.87, 19.55], [2.93, 4.8, 19.67], [2.01, 2.81, 19.99], [5.11, 8.18, 20.1], [-2.04, 6.27, 20.18], [-2.22, 8.0, 20.32], [0.04, 4.39, 20.67], [2.57, 7.25, 20.91], [6.64, 0.59, 21.35], [4.82, 5.05, 21.03], [3.84, 3.2, 21.68], [-1.5, 8.48, 21.85], [-0.75, 3.62, 22.01], [-0.43, 1.92, 21.81], [6.55, 3.96, 22.08], [0.45, 7.29, 22.78], [4.31, 0.68, 22.54], [4.54, 8.13, 23.2], [3.95, 2.28, 23.19], [-0.49, 4.13, 23.67], [2.43, 2.29, 24.07], [0.76, 0.85, 23.68], [4.27, 5.33, 23.42], [2.04, 7.16, 24.3], [3.74, 6.84, 24.09], [-0.87, 7.85, 24.33], [5.31, 2.68, 24.27], [6.41, 4.55, 24.14], [-0.74, 8.07, 43.36], [0.77, 6.65, 43.37], [0.77, 6.65, 41.27], [-0.74, 8.07, 41.25], [2.28, 5.22, 39.17], [0.77, 6.65, 39.15], [0.77, 6.65, 37.06], [-0.74, 5.23, 37.06], [-0.74, 8.08, 34.96], [0.77, 6.65, 34.96], [0.77, 6.65, 32.85], [2.28, 8.08, 32.85], [-0.73, 8.08, 30.73], [0.78, 6.65, 30.74], [0.78, 6.67, 28.63], [-0.74, 8.08, 28.63], [-0.71, 8.03, 26.35], [0.78, 6.61, 26.62], [-0.74, 5.22, 43.36], [0.77, 3.8, 43.37], [0.77, 3.8, 41.27], [-0.74, 5.22, 41.25], [2.28, 2.38, 39.17], [0.77, 3.8, 39.15], [0.77, 3.8, 37.06], [-0.74, 2.38, 37.06], [-0.74, 5.23, 34.96], [0.77, 3.8, 34.96], [0.77, 3.8, 32.85], [2.28, 5.23, 32.85], [-0.73, 5.22, 30.74], [0.77, 3.8, 30.74], [0.8, 3.78, 28.62], [-0.75, 5.2, 28.66], [-0.68, 5.24, 26.6], [0.76, 3.78, 26.55], [-0.74, 2.37, 43.36], [0.77, 0.95, 43.37], [0.77, 0.95, 41.27], [-0.74, 2.37, 41.25], [-0.74, 8.07, 39.17], [0.77, 0.95, 39.15], [0.77, 0.95, 37.06], [5.31, 8.08, 37.06], [-0.74, 2.38, 34.96], [0.77, 0.95, 34.96], [0.77, 0.95, 32.85], [2.28, 2.38, 32.85], [-0.74, 2.37, 30.73], [0.77, 0.95, 30.74], [0.81, 0.96, 28.6], [-0.74, 2.36, 28.61], [-0.73, 2.38, 26.53], [0.76, 0.95, 26.39], [2.28, 8.07, 43.36], [3.8, 6.65, 43.37], [3.8, 6.65, 41.27], [2.28, 8.07, 41.25], [5.31, 5.22, 39.17], [3.79, 6.65, 39.15], [3.79, 6.65, 37.06], [2.28, 5.23, 37.06], [2.28, 8.08, 34.96], [3.79, 6.65, 34.96], [3.79, 6.65, 32.85], [5.31, 8.08, 32.85], [2.27, 8.09, 30.75], [3.79, 6.66, 30.78], [3.77, 6.67, 28.79], [2.31, 8.06, 28.6], [2.17, 8.1, 26.29], [4.0, 6.7, 25.91], [2.28, 5.22, 43.36], [3.8, 3.8, 43.37], [3.8, 3.8, 41.27], [2.28, 5.22, 41.25], [5.31, 2.38, 39.17], [3.79, 3.8, 39.15], [3.79, 3.8, 37.06], [2.28, 2.38, 37.06], [2.28, 5.23, 34.96], [3.79, 3.8, 34.96], [3.79, 3.8, 32.85], [5.31, 5.23, 32.85], [2.28, 5.22, 30.75], [3.79, 3.8, 30.74], [3.77, 3.77, 28.61], [2.32, 5.25, 28.62], [2.19, 5.17, 26.48], [3.79, 3.9, 26.54], [2.28, 2.37, 43.36], [3.8, 0.95, 43.37], [3.8, 0.95, 41.27], [2.28, 2.37, 41.25], [2.28, 8.07, 39.17], [3.79, 0.95, 39.15], [3.79, 0.95, 37.06], [-0.74, 8.08, 37.06], [2.28, 2.38, 34.96], [3.79, 0.95, 34.96], [3.79, 0.95, 32.85], [5.31, 2.38, 32.85], [2.29, 2.37, 30.73], [3.8, 0.95, 30.74], [3.79, 0.96, 28.55], [2.28, 2.37, 28.64], [2.33, 2.4, 26.25], [3.79, 0.96, 26.49], [5.31, 8.07, 43.36], [-2.25, 6.65, 43.37], [-2.25, 6.65, 41.27], [5.31, 8.07, 41.25], [-0.74, 5.22, 39.17], [-2.25, 6.65, 39.15], [-2.25, 6.65, 37.06], [5.31, 5.23, 37.06], [5.31, 8.08, 34.96], [-2.25, 6.65, 34.96], [-2.25, 6.65, 32.85], [-0.74, 8.08, 32.85], [5.31, 8.09, 30.75], [-2.25, 6.65, 30.74], [-2.22, 6.66, 28.64], [5.28, 8.05, 28.6], [5.36, 8.11, 26.56], [-2.27, 6.61, 26.58], [5.31, 5.22, 43.36], [6.82, 3.8, 43.37], [6.82, 3.8, 41.27], [5.31, 5.22, 41.25], [-0.74, 2.38, 39.17], [6.82, 3.8, 39.15], [6.82, 3.8, 37.06], [5.31, 2.38, 37.06], [5.31, 5.23, 34.96], [6.82, 3.8, 34.96], [6.82, 3.8, 32.85], [-0.74, 5.23, 32.85], [5.31, 5.22, 30.76], [6.81, 3.8, 30.74], [6.81, 3.78, 28.66], [5.28, 5.25, 28.66], [5.29, 5.24, 26.68], [6.83, 3.82, 26.44], [5.31, 2.37, 43.36], [6.82, 0.95, 43.37], [6.82, 0.95, 41.27], [5.31, 2.37, 41.25], [5.31, 8.07, 39.17], [6.82, 0.95, 39.15], [6.82, 0.95, 37.06], [2.28, 8.08, 37.06], [5.31, 2.38, 34.96], [6.82, 0.95, 34.96], [6.82, 0.95, 32.85], [-0.74, 2.38, 32.85], [5.3, 2.37, 30.73], [6.82, 0.95, 30.73], [6.78, 0.95, 28.57], [5.31, 2.39, 28.61], [5.27, 2.35, 26.35], [6.83, 0.93, 26.48]], "largest_force_eV_per_A": 0.069}, "notes_on_the_results": {"known_limit": "Our DFT code often warns that a k-mesh, which is shifted off Γ, lacks the crystal's symmetry. For 107 bulk crystals with that warning, the HSE06 gaps were within 0.1 eV of VASP's. Its effect on the slabs is untested. ", "warnings": ["Bi₄Ge₃O₁₂'s bare levels, and so the dipole, are those of its partly filled plane, and may be far from a real surface's. So may the line-up, where the crystals hardly bond.", "Alone, the slab of Bi₄Ge₃O₁₂ has rearranged, moving an atom of Ge by 1.2 Å. Its bare levels are that slab's, and the work is measured against it."]}, "run_times": ["structure search with the learned potential PET-MAD and D3 (257 atoms): 837 s on 16 vCPUs (Intel Xeon).", "r²SCAN+rVV10 potentials and edges of a bulk crystal in our DFT code, 2 runs (2 to 38 atoms): 6 to 28 s each on 16 vCPUs (AMD EPYC, Intel Xeon).", "HSE06 band edges of a bulk crystal in our DFT code (38 atoms): 45 s on 60 vCPUs (AMD EPYC).", "HSE06 band edges of a bulk crystal in our DFT code (2 atoms): 4 s on 16 vCPUs (AMD EPYC).", "r²SCAN+rVV10 relaxation of a slab in our DFT code, 5 runs (95 to 257 atoms): 44 to 1,065 s each on 16 vCPUs (AMD EPYC, Intel Xeon).", "r²SCAN+rVV10 single point of a slab in our DFT code, 2 runs (257 atoms): 255 to 296 s each on 60 vCPUs (AMD EPYC).", "r²SCAN+rVV10 single point of a slab in our DFT code, 3 runs (95 to 162 atoms): 68 to 122 s each on 16 vCPUs (AMD EPYC, Intel Xeon)."]}